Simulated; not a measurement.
{"formula": "SnV3S6", "space_group": "P6_322", "property": "magnetic ground state among collinear orders", "method": {"name": "r²SCAN", "program": "dft", "known_error": "On metals of V to Ni other than oxides and halides in our tests, it told rightly whether a magnet has a net moment or is an antiferromagnet in 82 of 96, made strong magnets' net moments 14% too large on average, and gave moments to 13 of 22 that have no magnetic order. Its competing phases and elements may have used any of our builds. Put on one zero, their energies agreed within 0.13 meV per atom in nine of ten, but about one magnetic run in fifty ended in another state."}, "notes": ["The moments are spins alone, and a site's is that within a sphere whose radius is about 0.4 of its atom's shortest bond.", "A label such as V1 counts that element's sites, in the structure's order.", "The values with spin–orbit coupling rest on a further run, with no atom moved and the spins started along c. All the others leave it out.", "Plain r²SCAN's moments in the antiferromagnetic metals that we tested were about right where the measured ones are large, but 1 to 2 μB too high where those are about 2 μB or less. Plain r²SCAN also gives moments, small or large, to many metals that have no magnetic order.", "Without a U, r²SCAN can turn an insulating sulfide or selenide with moments into a metal, as r²SCAN did GaV₄S₈ in our tests, though most such metals had no gap in HSE06 either."], "caution": "Some of these results are doubtful; see the notes after them.", "values": {"magnetic_order": "antiferromagnetic", "kind_of_order_is_decided_in_this_method": true, "net_moment_μB_per_formula_unit": 0.0, "site_moments_μB": {"V1": [0.82, -0.82], "V2": [0.74, -0.74], "S": [0.03, -0.03]}, "with_spin_orbit": {"sizes_of_spin_moments_μB": {"V": 0.75}}, "without_it_on_the_same_k_points": {"sizes_of_spin_moments_μB": {"V": 0.75}}, "list_of_orders": [{"order": "the ground state's order (spins opposed in 2/3 of the V1–V2 pairs at 3.22 Å, 2/3 of the V2–V2 pairs at 3.22 Å and all at 7.10 Å)", "energy_meV_per_magnetic_atom": -13.5}, {"order": "spins opposed in 2/3 of the V1–V2 pairs at 3.22 Å, 2/3 of the V2–V2 pairs at 3.22 Å and none at 7.10 Å", "energy_meV_per_magnetic_atom": -11.7}, {"order": "spins opposed in 1/3 of the V1–V2 pairs at 3.22 Å, 2/3 of the V2–V2 pairs at 3.22 Å and none at 7.10 Å (0.5 μB on V)", "energy_meV_per_magnetic_atom": -5.1}, {"order": "spins opposed in all of the V1–V2 pairs at 3.22 Å, none of the V2–V2 pairs at 3.22 Å and all at 7.10 Å (0.3 μB on V)", "energy_meV_per_magnetic_atom": -1.0}, {"order": "no moments", "energy_meV_per_magnetic_atom": 0}]}, "structure": {"cell": {"a": 5.619, "c": 14.255}, "sites": [["Sn", "2c", "1/3", "2/3", 0.25], ["V", "2a", 0, 0, 0], ["V", "4f", "1/3", "2/3", 0.5007], ["S", "12i", -0.0001, 0.333, 0.3984]], "relaxed_in": "r²SCAN", "starting_structure": "a guess, made by putting other elements into another crystal's structure, and relaxing or resizing it with learned potentials"}, "ground_state": {"method": "r²SCAN", "program": "dft", "energy_above_hull_meV_per_atom": 77}, "notes_on_the_results": {"notes": ["By their coarse meshes of k-points, the list's energies can be several meV off.", "Spins are opposed in 2/3 of the V1–V2 pairs at 3.24 Å and in 2/3 of the V2–V2 pairs at 3.24 Å. The spins form alternating (102) layers, 1.3 Å apart.", "This is the lowest state found from 20 collinear starts. The list's distances and energies, per V, are from rougher runs with fewer k-points, on the structure relaxed from parallel spins. With the two compared states relaxed and with the full k-points, this state lies 16.7 meV per V below the state without moments. The list leaves out further states, from −0.8 up.", "In its magnetic order, a distortion strains the crystal by up to 0.4% and shifts atoms by up to 0.02 Å, which is averaged out in the structure that is given."]}}